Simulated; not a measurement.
{"reaction": "IrCp(CO)2 + HI → IrI(CO)2 + CpH", "what": "Protolysis in the gas: the I of HI takes the place of Cp on Ir, and that leaves with its H.", "abbreviations": {"CpH": "cyclopentadiene, C5H6", "Cp": "cyclopentadienyl, C5H5"}, "about": "One reaction of two uncharged molecules in the gas. The first is a precursor for atomic layer or chemical vapour deposition, a fragment of one or the product of its earlier exchanges, and the other a co-reactant, etchant, by-product or radical that it may meet. Such reactions run where doses overlap, and are only analogues of those on a surface. The reaction was listed by rule, so the same pair may react faster in another way, and its molecules may never have been made. Each is taken as a monomer, though some, such as BH3 and many of Al's, dimerise. Formulas show which atoms are joined, and no multiple bonds.", "method": {"program": "PySCF 2.15.1, in Gaussian basis sets with density fitting. Elements beyond Kr have scalar-relativistic core potentials, and lighter ones no relativity.", "search": "The learned potential OrbMol-v2 searched each molecule's shapes, conformers and spins. It sought the path from random guesses with the bonds half made, and by drawing the free molecules together, and followed each saddle down on both sides. Isomers of one complex are taken to interconvert freely.", "structures": "The lowest few forms of each molecule and the lowest path's saddles were relaxed in ωB97X-D3(BJ), in def2-TZVP with def2-SVP on C and H. So were that path's intermediates, and the reactants' complex and the deepest one where the potential binds them by over 34 kJ/mol, in one whole spin. That functional also gave the harmonic vibrations (by finite differences), the dipoles, the Mayer bond orders and the Hirshfeld charges, whose free atoms are spherical, spin-restricted Hartree–Fock ones.", "energies": "Single points on those structures in def2-TZVPD, with no counterpoise correction. ωB97M-V is the main method, and each molecule has the spin that is lowest in it. Open shells are unrestricted, and so is a singlet saddle, pair's complex or molecule with a partly filled d shell, where ωB97X-D3(BJ) finds that lower. Those states were tested for stability only in that functional, from which the others start. The d⁰ molecules of Cr, Ru and Os were tested too, unless a doubt says otherwise, but are taken as open shells only where all four functionals prefer that by 8 kJ/mol or more, since exact exchange favours it. Other singlet molecules are restricted and untested. r²SCAN has no exact exchange, and usually puts barriers too low. Spin–orbit coupling is left out, but for the levels of free O, OH and halogen atoms, which are from separate first-order PBE0 runs in our DFT code.", "CCSD(T)": "On restricted Hartree–Fock orbitals with a frozen core, in def2-TZVPP, plus MP2's change on going to def2-QZVPP. It isn't extrapolated to a complete basis. Transition metals' outer s and p shells, and the d shells of Ga to Br and In to I, are correlated in these valence bases with no counterpoise correction, which overbinds their saddles and complexes (by up to 26 kJ/mol, or 39%, in a few tests in MP2).", "thermal_terms": "Ideal gases at 1 bar, of rigid rotors with unscaled harmonic vibrations, each in one conformer. The entropy of modes under about 100 cm⁻¹ is damped by Grimme's formula. All the methods share these terms.", "rates": "Transition-state theory from the free reactants over each saddle, with Eckart's tunnelling. That is in series with their meeting, as hard spheres 5 Å across, and with the products' parting, by detailed balance with such a meeting (or for a single product, with its falling apart at kT/h). They're forward rates, in the limit of high pressure, with any complex in a steady state. An error of 10 kJ/mol changes one eightfold at 300 °C. The shared entropies' error can be tenfold too, and isn't in the spread."}, "known_errors": ["Against measurements on small molecules, ωB97M-V missed three of our five marks. Its reaction enthalpies are off by 7 kJ/mol on average (8%) in 27 cases with no transition metal, which passed, and by 20 (24%) in 14 with one, which missed. Its 16 rates of abstraction are off threefold on average, which passed. Its 12 other rates are off twentyfold, and their changes between like cases by 106%, which missed. The worst are its only two of transition metals: Ti(NMe2)4 with NH3 is ten million times too slow, for no known reason, and Fe(CO)4 with H2, which changes spin, 20,000 times too fast. Its 20 activation energies are off by 7 kJ/mol (42%), which missed. In that order CCSD(T), which lacks that Ti case, is off by 6%, 16%, elevenfold, eightfold and 21%. Four more cases have no calculated rate. Nearly all the rates are of silanes and germanes, and none is of Mo, W, Ru, Rh or Ir, nor of an exchange between centres, a silylation, an addition to an oxo or a transfer of O.", "In 47 random cases with a rate, most of them small, a separate search from other random starts gave one over ten times higher in 1 (2%), by 300,000 times, and over ten times lower in 2.", "DFT refines only the potential's lowest saddle for a stage, unless that fails. "], "molecules": {"IrCp(CO)2": {"spin": "singlet", "reacting_bonds": ["Ir–C 2.24 Å, order 0.39; summed over that group's 5 donor atoms, 1.81"], "charges_e": ["Ir +0.04"], "dipole_D": 3.57, "symmetry_number": 1}, "HI": {"spin": "singlet", "reacting_bonds": ["H–I 1.61 Å, order 0.99"], "dipole_D": 0.51, "symmetry_number": 1}, "IrI(CO)2": {"spin": "singlet", "reacting_bonds": ["Ir–I 2.52 Å, order 1.04"], "charges_e": ["Ir +0.05"], "dipole_D": 1.13, "symmetry_number": 1}, "CpH": {"spin": "singlet", "reacting_bonds": ["H–C 1.11 Å, order 0.92"], "dipole_D": 0.49, "symmetry_number": 2}}, "reaction_enthalpy_at_298_K_kJ_mol": {"ωB97M-V": 85.1, "PW6B95-D3(BJ)": 76.8, "PBE0-D3(BJ)": 73.7, "r²SCAN-D4": 65.6, "CCSD(T)": 80.6, "range": "19.5 kJ/mol, 26% of their mean size", "signs": "agree"}, "of_which_zero_point_kJ_mol": 8.7, "reaction_entropy_at_298_K_J_mol_K": 41.4, "ωB97M-V_reaction_free_energy_at_1_bar_kJ_mol": {"100 °C": 69.6, "200 °C": 65.7, "300 °C": 62.0, "400 °C": 58.5}, "paths": [{"whole_spin": "singlet", "tries": 176, "path": "The lowest found. A lower one may exist.", "stages": [{"saddle_between": "the reactants' complex and the products' complex, by descents on the potential, whose saddle is like this one", "imaginary_mode_cm-1": "1152i", "enthalpy_over_the_free_reactants_at_298_K_kJ_mol": {"ωB97M-V": 116.6, "PW6B95-D3(BJ)": 104.6, "PBE0-D3(BJ)": 93.5, "r²SCAN-D4": 86.6, "range": "30.0 kJ/mol, 30% of their mean size", "signs": "agree"}, "of_which_zero_point_kJ_mol": -1.4, "entropy_at_298_K_J_mol_K": -143.0, "parting": ["Ir–C 2.25 Å, order 0.40; summed over that group's 5 donor atoms, 1.78", "H–I 2.08 Å, order 0.46"], "forming": ["Ir–I 3.67 Å, order 0.14", "H–C 1.31 Å, order 0.52"], "charge_on_the_first_reactants_atoms_e": 0.46, "structure_Å": "Ir 0.00 0.00 0.00; C -0.74 -0.29 2.11; H -1.35 -1.15 2.41; C -1.31 1.01 1.72; H -2.14 1.47 2.28; C -0.11 1.79 1.36; H -0.13 2.82 0.99; C 1.07 1.07 1.67; H 2.09 1.42 1.56; C 0.67 -0.24 2.14; H 1.34 -1.04 2.44; C -0.26 -1.68 -0.82; O -0.41 -2.71 -1.28; C 0.49 0.72 -1.67; O 0.80 1.18 -2.67; I -3.50 0.71 -0.83; H -2.06 0.86 0.66"}], "lowest_complexes_found": [{"what": "the products' complex", "enthalpy_over_the_free_reactants_at_298_K_kJ_mol": {"ωB97M-V": -56.3, "PW6B95-D3(BJ)": -49.0, "PBE0-D3(BJ)": -61.3, "r²SCAN-D4": -51.7, "range": "12.3 kJ/mol, 23% of their mean size", "signs": "agree"}, "entropy_at_298_K_J_mol_K": -162.3, "parting": ["Ir–C 2.16 Å, order 0.48; summed over that group's 5 donor atoms, 2.26", "H–I 2.96 Å, order 0.00"], "forming": ["Ir–I 2.67 Å, order 0.70", "H–C 1.10 Å, order 0.95"], "charge_on_the_first_reactants_atoms_e": 0.24}]}], "rates": {"°C": [100, 200, 300, 400], "log10_rate_constant_cm3_per_molecule_and_s": {"ωB97M-V": [-29.9, -26.5, -24.3, -22.7], "PW6B95-D3(BJ)": [-28.2, -25.2, -23.2, -21.7], "PBE0-D3(BJ)": [-26.7, -24.0, -22.2, -20.9], "r²SCAN-D4": [-25.7, -23.2, -21.5, -20.3], "range": [4.2, 3.3, 2.8, 2.4]}, "ωB97M-V_log10_chance_per_collision": [-20.3, -16.9, -14.7, -13.2], "ωB97M-V_limited_at_300_°C_by": "a saddle", "ωB97M-V_tunnelling_factor_at_the_highest_saddle": [2.4, 1.7, 1.4, 1.3]}, "run_times": ["search over shapes, conformers and spins, with the learned potential OrbMol-v2, 4 runs (2 to 15 atoms): 7 to 77 s each on 4 vCPUs (AMD EPYC, Intel Xeon).", "ωB97X-D3(BJ) relaxations and vibrations, and single points in four functionals, in PySCF (15 atoms): 1,219 s on 8 vCPUs (Intel Xeon).", "ωB97X-D3(BJ) relaxations and vibrations, and single points in four functionals, in PySCF, 2 runs (2 to 11 atoms): 11 to 154 s each on 4 vCPUs (AMD EPYC).", "ωB97X-D3(BJ) relaxations and vibrations, and single points in four functionals, in PySCF (6 atoms): 2,070 s on 16 vCPUs (AMD EPYC).", "search for a reaction's path, with the learned potential OrbMol-v2, 2 runs (17 atoms): 551 to 1,124 s each on 16 vCPUs (AMD EPYC).", "ωB97X-D3(BJ) saddle search and vibrations, and single points in four functionals, in PySCF (17 atoms): 1,989 s on 8 vCPUs (Intel Xeon).", "ωB97X-D3(BJ) relaxation of a complex, its vibrations, and single points in four functionals, in PySCF (17 atoms): 2,179 s on 8 vCPUs (AMD EPYC).", "CCSD(T) in a triple-zeta basis, and MP2 in that and a quadruple-zeta one, in PySCF (15 atoms): 4,199 s on 32 vCPUs (AMD EPYC).", "CCSD(T) in a triple-zeta basis, and MP2 in that and a quadruple-zeta one, in PySCF (2 atoms): 5 s on 4 vCPUs (AMD EPYC).", "CCSD(T) in a triple-zeta basis, and MP2 in that and a quadruple-zeta one, in PySCF (6 atoms): 401 s on 16 vCPUs (AMD EPYC).", "CCSD(T) in a triple-zeta basis, and MP2 in that and a quadruple-zeta one, in PySCF (11 atoms): 295 s on 8 vCPUs (AMD EPYC)."]}